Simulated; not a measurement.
{"property": "how strain changes a point defect's energies", "host": "β-Si3N4", "formula": "Si3N4", "defect": "C on a site of Si paired with Mg on a site of Si", "symbol": "C_Si–Mg_Si", "method": "Plane-wave PAW DFT, in a supercell of 168 sites with one k-point away from Γ, Gaussian smearing of 0.01 eV and no symmetry, at 0 K and without vibrations, dispersion or spin–orbit coupling. Each charge starts from its own lowest site, structure and spin, which a search of many sites, rebonded shapes and random moves had found in r²SCAN and HSE06, without strain and with an older build. HSE06 relaxed the atoms to 0.005 eV/Å without strain, and to 0.01 at each strain of the series. DD-r²SCAN and r²SCAN each moved the atoms again, without strain. Each method has its own lattice and elastic constants, and its cutoff's middle is 510 eV in HSE06, 570 eV in DD-r²SCAN and 570 eV in r²SCAN. DD-r²SCAN is a dielectric-dependent global hybrid on r²SCAN, whose 24.8% of exact exchange is the inverse of r²SCAN's optical permittivity. Each relaxed cell was searched for lower electronic states, with an open shell's net spin held. A strained one starts from the unstrained structure and magnetic order, so another form may come lower under strain. Dipoles come from the stress less the perfect supercell's, averaged over the defect's own symmetry. Charged formation energies have Kumagai and Oba's correction, with r²SCAN's static permittivity and its slope in the strain. Their dipoles take the band edge's own slope, in place of the program's estimated offset.", "known_error": "Against measurements, and as a share of their mean size, HSE06 missed the volumes of 12 dopants in Si, Ge, GaAs and diamond by 20% on average, the pressure shifts of 16 levels in Si, Ge, GaAs and InP by 19%, and the traceless dipoles of 6 defects in Si and diamond by 26%, with every clear sign right. Most of those levels' shifts are largely the band's own. No other host was checked, and so no oxide or nitride.", "definitions": "Strain and stress are positive in tension. The conventional cell's a lies along x and its b in the plane of x and y, and tensors are listed as xx, yy, zz, yz, xz and xy. The elastic dipole is minus the formation energy's slope in the strain, with the atoms' chemical potentials fixed. The relaxation volume is that energy's slope in the pressure, where 1 Å³ is 6.24 meV/GPa. It's the crystal's change of volume at a fixed number of sites. An atom's listed neighbours are only its nearest, and may leave out bonds that are over about a tenth longer. A charged defect's values depend on where its electrons go, and have the Fermi level tied to the valence band's top unless they name the conduction band. Where a strain splits either edge, dipoles and slopes take its mean, while the series takes the highest valence state and the lowest conduction one. Under biaxial strain the crystal is a film on the named plane with a free face, and under uniaxial stress a bar along the named direction with free sides, both by linear elasticity. Slopes are for the printed orientation under each equivalent plane or direction. The series takes at each sign the one that lowers the energy most, as if the defect could turn. Each charge is oriented and turned by itself, so the difference of two charges' printed slopes needn't be a level's. The values hold only for the printed form and its copies under the host's symmetry. Any form on an unlike site or along an unlike bond wasn't strained, though it can lie close in energy and have slopes of the other sign.", "notes": ["By the search it can also take the charge -4 and +1, at which it wasn't strained.", "All the methods share a supercell and k-point that needn't have the host's symmetry. Where an unpaired electron has nearly equal orbitals to choose from, that can pick one or turn the dipole."], "host_crystal": {"space_group": "P6_3/m", "a_b_c_Å": {"HSE06": [7.598, 7.598, 2.903], "DD-r²SCAN": [7.566, 7.566, 2.892], "r²SCAN": [7.605, 7.605, 2.906]}, "volume_per_atom_Å3": {"HSE06": 10.36, "DD-r²SCAN": 10.24, "r²SCAN": 10.4}, "bulk_modulus_GPa": {"HSE06": 257, "DD-r²SCAN": 269, "r²SCAN": 254}, "elastic_constants_in_HSE06_GPa": {"C11": 439, "C12": 199, "C13": 116, "C33": 571, "C44": 109, "C66": 120}, "band_gap_eV": {"HSE06": 5.78, "DD-r²SCAN": 7.01, "r²SCAN": 4.99}, "gap_under_pressure_meV_per_GPa": {"HSE06": 13.8, "DD-r²SCAN": 14.1, "r²SCAN": 14.4}, "dipole_to_add_per_unit_charge_for_the_conduction_band_in_HSE06_eV": [-4.3, -4.3, 21.1, 0.0, 0.0, 0.0]}, "states": [{"charge": 0, "net_spin_μB": 0, "structure_in_HSE06": {"point_group_within_0.1_Å": "1", "in_words": "One Mg has 4 N at 1.93 to 2.07 Å, and lies 0.19 Å from a site of Si, which in the perfect crystal has 4 neighbours at a mean 1.73 Å. One C lies between the sites, with 3 N at 1.31 to 1.41 Å. A site of Si, which in the perfect crystal has 4 neighbours at a mean 1.73 Å, is empty, with 3 N at 1.49 to 1.67 Å and 1 N at 2.13 Å from its middle. The host's other largest moves are N by 0.75 Å, N by 0.71 Å, N by 0.57 Å and N by 0.31 Å.", "nearest_atoms_Å": ["Mg 0.24 -0.07 -1.86", "C -0.46 0.23 0.97", "N -0.16 0.87 -0.13", "N -1.18 -0.97 0.93", "N -0.10 0.78 2.23", "N -1.26 -1.26 -2.03", "N 0.26 0.88 -3.58", "N 1.81 -1.33 -1.36", "N 1.83 -1.36 0.18"]}, "Bader_charges_and_volumes_in_HSE06": "Mg +1.71 e and 4.9 Å³; C +1.53 e and 4.9 Å³; the perfect host's N -2.39 e and 15.7 Å³; the perfect host's Si +3.19 e and 3.2 Å³", "elastic_dipole_eV": {"HSE06": [10.4, 8.6, -10.5, 2.1, -2.8, -10.9], "DD-r²SCAN": [10.4, 8.9, -11.1, 2.3, -2.8, -11.2], "r²SCAN": [10.5, 9.0, -10.3, 2.2, -2.7, -10.8]}, "relaxation_volume_Å3": {"HSE06": 2.1, "DD-r²SCAN": 1.9, "r²SCAN": 2.2}, "slopes_of_the_formation_energy": {"meV_per_%_of_biaxial_strain": {"(0 0 1)": {"HSE06": -232, "DD-r²SCAN": -237, "r²SCAN": -236}}, "meV_per_%_of_strain_under_uniaxial_stress": {"[1 0 0]": {"HSE06": -80, "DD-r²SCAN": -79, "r²SCAN": -78}, "[1 1 0]": {"HSE06": 73, "DD-r²SCAN": 75, "r²SCAN": 69}, "[0 1 0]": {"HSE06": -194, "DD-r²SCAN": -201, "r²SCAN": -196}}}}, {"charge": -1, "net_spin_μB": 1, "structure_in_HSE06": {"point_group_within_0.04_Å": "1", "in_words": "One Mg has 4 N at 1.93 to 2.02 Å, and lies 0.17 Å from a site of Si, which in the perfect crystal has 4 neighbours at a mean 1.73 Å. One C lies between the sites, with 3 N at 1.31 to 1.41 Å. A site of Si, which in the perfect crystal has 4 neighbours at a mean 1.73 Å, is empty, with 3 N at 1.49 to 1.67 Å and 1 N at 1.86 Å from its middle. The host's other largest moves are N by 0.57 Å and N by 0.32 Å. The largest moments, in μB, are 0.56 on N and 0.22 on N.", "nearest_atoms_Å": ["Mg 0.24 -0.08 -1.86", "C -0.46 0.23 0.98", "N -0.17 0.87 -0.13", "N -1.20 -0.96 0.94", "N -0.11 0.78 2.23", "N 1.71 -1.27 0.77", "N -1.29 -1.24 -2.02", "N 1.77 -1.31 -1.81", "N 0.25 0.89 -3.58"]}, "Bader_charges_and_volumes_in_HSE06": "Mg +1.71 e and 4.8 Å³; C +1.54 e and 4.7 Å³", "elastic_dipole_eV": {"HSE06": [12.7, 10.4, -0.6, 2.0, -2.0, -9.5], "DD-r²SCAN": [12.8, 10.8, 0.0, 1.9, -1.9, -9.8], "r²SCAN": [12.5, 10.6, -0.5, 2.0, -1.9, -9.5]}, "relaxation_volume_Å3": {"HSE06": 4.9, "DD-r²SCAN": 4.9, "r²SCAN": 4.9}, "relaxation_volume_with_the_Fermi_level_at_the_conduction_band_Å3": {"HSE06": 2.7, "DD-r²SCAN": 2.6, "r²SCAN": 2.6}, "slopes_of_the_formation_energy": {"meV_per_%_of_biaxial_strain": {"(0 0 1)": {"HSE06": -233, "DD-r²SCAN": -235, "r²SCAN": -233}}, "meV_per_%_of_strain_under_uniaxial_stress": {"[1 0 0]": {"HSE06": -83, "DD-r²SCAN": -82, "r²SCAN": -80}, "[1 1 0]": {"HSE06": 59, "DD-r²SCAN": 60, "r²SCAN": 57}, "[0 1 0]": {"HSE06": -177, "DD-r²SCAN": -182, "r²SCAN": -178}}}}, {"charge": -2, "net_spin_μB": 0, "structure_in_HSE06": {"point_group_within_0.1_Å": "1", "in_words": "One Mg has 4 N at 1.94 to 2.03 Å, and lies 0.18 Å from a site of Si, which in the perfect crystal has 4 neighbours at a mean 1.73 Å. One C has 3 N at 1.31 to 1.42 Å, and lies 0.75 Å from a site of Si, which in the perfect crystal has 4 neighbours at a mean 1.73 Å. The host's other largest moves are N by 0.56 Å and N by 0.31 Å.", "nearest_atoms_Å": ["Mg 0.35 -0.16 -1.42", "C -0.35 0.16 1.42", "N -0.07 0.81 0.31", "N -1.13 -1.01 1.38", "N -0.03 0.72 2.68", "N 1.85 -1.37 -1.61", "N -1.22 -1.28 -1.58", "N 0.31 0.83 -3.15"]}, "Bader_charges_and_volumes_in_HSE06": "Mg +1.71 e and 4.8 Å³; C +1.54 e and 4.6 Å³", "elastic_dipole_eV": {"HSE06": [11.6, 8.4, 4.8, 2.0, -2.2, -9.1], "DD-r²SCAN": [11.6, 8.7, 5.0, 2.0, -2.3, -9.4], "r²SCAN": [11.5, 8.7, 4.9, 1.9, -2.2, -9.1]}, "relaxation_volume_Å3": {"HSE06": 5.2, "DD-r²SCAN": 5.1, "r²SCAN": 5.4}, "relaxation_volume_with_the_Fermi_level_at_the_conduction_band_Å3": {"HSE06": 0.8, "DD-r²SCAN": 0.6, "r²SCAN": 0.8}, "slopes_of_the_formation_energy": {"meV_per_%_of_biaxial_strain": {"(0 0 1)": {"HSE06": -181, "DD-r²SCAN": -183, "r²SCAN": -182}}, "meV_per_%_of_strain_under_uniaxial_stress": {"[1 0 0]": {"HSE06": -75, "DD-r²SCAN": -74, "r²SCAN": -73}, "[1 1 0]": {"HSE06": 71, "DD-r²SCAN": 74, "r²SCAN": 70}, "[0 1 0]": {"HSE06": -153, "DD-r²SCAN": -159, "r²SCAN": -155}}}}], "levels": [{"transition": "(0/-1)", "above_the_valence_band_eV": {"HSE06": 2.05, "DD-r²SCAN": 2.38, "r²SCAN": 1.12}, "growth_of_its_distance_from_the_valence_band_meV_per_GPa": {"HSE06": 17, "DD-r²SCAN": 18, "r²SCAN": 17}, "growth_of_its_distance_from_the_conduction_band_meV_per_GPa": {"HSE06": -4, "DD-r²SCAN": -4, "r²SCAN": -2}}, {"transition": "(-1/-2)", "above_the_valence_band_eV": {"HSE06": 2.21, "DD-r²SCAN": 2.81, "r²SCAN": 1.66}, "growth_of_its_distance_from_the_valence_band_meV_per_GPa": {"HSE06": 2, "DD-r²SCAN": 2, "r²SCAN": 3}, "growth_of_its_distance_from_the_conduction_band_meV_per_GPa": {"HSE06": 11, "DD-r²SCAN": 12, "r²SCAN": 12}}], "agreement_of_the_methods": "Each of the defect's volumes and slopes has 3 methods. Of the 20 that aren't close to zero, they agree on every sign, and their range is a median 4% of the largest size. They agree on the order of the charges' volumes.", "series_in_HSE06": {"hydrostatic_pressure": {"volume_change_%": [-1.5, 0.0, 1.5], "pressure_GPa": [3.96, 0.0, -3.74], "band_gap_eV": [5.837, 5.784, 5.731], "charge_0": {"change_in_formation_energy_meV": [41, 0, -58], "mean_distance_from_Mg_to_its_4_nearest_N_Å": [1.979, 1.993, 2.007], "mean_distance_from_C_to_its_3_nearest_N_Å": [1.369, 1.373, 1.378]}, "charge_-1": {"change_in_formation_energy_meV": [110, 0, -124], "mean_distance_from_Mg_to_its_4_nearest_N_Å": [1.96, 1.973, 1.987], "mean_distance_from_C_to_its_3_nearest_N_Å": [1.37, 1.374, 1.379]}, "charge_-2": {"change_in_formation_energy_meV": [118, 0, -135], "mean_distance_from_Mg_to_its_4_nearest_N_Å": [1.962, 1.975, 1.989], "mean_distance_from_C_to_its_3_nearest_N_Å": [1.373, 1.377, 1.381]}, "(0/-1)_above_the_valence_band_eV": [2.114, 2.046, 1.98], "(-1/-2)_above_the_valence_band_eV": [2.215, 2.206, 2.196]}, "biaxial_strain_on_(0 0 1)": {"strain_%": [-2.0, -1.0, 0.0, 1.0, 2.0], "stress_GPa": [-12.24, -6.02, 0.0, 5.8, 11.34], "volume_change_per_unit_strain": 1.59, "band_gap_eV": [5.433, 5.61, 5.784, 5.918, 5.763], "rise_of_the_valence_top_beyond_its_mean_slope_meV": [2, 1, 0, 1, 4], "charge_0": {"change_in_formation_energy_meV": [339, 202, 0, -261, -577], "mean_distance_from_Mg_to_its_4_nearest_N_Å": [1.973, 1.983, 1.993, 2.004, 2.017], "mean_distance_from_C_to_its_3_nearest_N_Å": [1.364, 1.369, 1.373, 1.378, 1.382]}, "charge_-1": {"change_in_formation_energy_meV": [368, 209, 0, -256, -558], "mean_distance_from_Mg_to_its_4_nearest_N_Å": [1.951, 1.962, 1.973, 1.985, 1.998], "mean_distance_from_C_to_its_3_nearest_N_Å": [1.366, 1.37, 1.374, 1.379, 1.383]}, "charge_-2": {"change_in_formation_energy_meV": [254, 156, 0, -207, -465], "mean_distance_from_Mg_to_its_4_nearest_N_Å": [1.951, 1.963, 1.975, 1.988, 2.001], "mean_distance_from_C_to_its_3_nearest_N_Å": [1.374, 1.375, 1.377, 1.381, 1.385]}, "(0/-1)_above_the_valence_band_eV": [2.074, 2.053, 2.046, 2.051, 2.065], "(-1/-2)_above_the_valence_band_eV": [2.093, 2.153, 2.206, 2.256, 2.299]}, "uniaxial_stress_along_[1 0 0]_unless_another_is_named": {"strain_%": [-1.0, 0.0, 1.0], "stress_GPa": [-3.38, 0.0, 3.43], "volume_change_per_unit_strain": 0.46, "band_gap_eV": [5.732, 5.784, 5.831], "charge_0": {"direction": ["[1 1 0]", null, "[0 1 0]"], "change_in_formation_energy_meV": [-78, 0, -205], "mean_distance_from_Mg_to_its_4_nearest_N_Å": [1.993, 1.993, 2.001], "mean_distance_from_C_to_its_3_nearest_N_Å": [1.369, 1.373, 1.374]}, "charge_-1": {"direction": ["[1 1 0]", null, "[0 1 0]"], "change_in_formation_energy_meV": [-62, 0, -187], "mean_distance_from_Mg_to_its_4_nearest_N_Å": [1.972, 1.973, 1.981], "mean_distance_from_C_to_its_3_nearest_N_Å": [1.371, 1.374, 1.375]}, "charge_-2": {"direction": ["[1 1 0]", null, "[0 1 0]"], "change_in_formation_energy_meV": [-75, 0, -164], "mean_distance_from_Mg_to_its_4_nearest_N_Å": [1.974, 1.975, 1.983], "mean_distance_from_C_to_its_3_nearest_N_Å": [1.374, 1.377, 1.377]}, "(0/-1)_above_the_valence_band_eV": [2.061, 2.046, 2.063], "(-1/-2)_above_the_valence_band_eV": [2.193, 2.206, 2.23]}}, "run_times": ["HSE06 relaxation and search for lower states of the perfect supercell, in the DFT code (168 atoms): 25 s on one H200.", "HSE06 relaxation and search for lower states, in the DFT code, 3 runs (168 atoms): 26 to 27 s each on one H100.", "HSE06 relaxations and searches for lower states under strain of the perfect supercell, in the DFT code, 3 runs (168 atoms): 36 to 72 s each on one H200.", "HSE06 relaxations and searches for lower states under strain of the perfect supercell, in the DFT code (168 atoms): 38 s on one H100.", "HSE06 relaxations and searches for lower states under strain, in the DFT code, 3 runs (168 atoms): 144 to 150 s each on one H100.", "DD-r²SCAN relaxation and search for lower states of the perfect supercell, in the DFT code (168 atoms): 33 s on one H100.", "DD-r²SCAN relaxation and search for lower states, in the DFT code, 3 runs (168 atoms): 33 to 35 s each on one H100.", "r²SCAN relaxation and search for lower states of the perfect supercell, in the DFT code (168 atoms): 95 s on 8 vCPUs (AMD EPYC).", "r²SCAN relaxation and search for lower states, in the DFT code, 3 runs (168 atoms): 115 to 188 s each on 8 vCPUs (AMD EPYC 9755)."]}